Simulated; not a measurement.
{"film": "amorphous In–Ga oxide (In:Ga = 3:1)", "defect": "an oxygen vacancy", "series": "Oxygen vacancies in amorphous In–Ga oxide (In:Ga = 3:1), from site to site", "method": "Plane-wave PAW DFT in our DFT code, at the one k-point (¼, ¼, ¼) and at the film's own fixed lattice. r²SCAN found the structures, with the middle of a smooth cutoff at 330 eV in the searches and then at 540 eV. HSE06, DD-PBE0 and HISS are single points at those structures, at 510 eV. DD-PBE0 has 1/ε∞ = 0.255 of exact exchange, by the film's calculated ε∞, and HISS is a double range-separated hybrid. An even number of electrons was relaxed without spin, and then tested for a lower magnetic state in r²SCAN, but in the hybrids only at saddles with a narrow gap. \"HSE06, relaxed\" is no single point, but has each structure converged again in HSE06. At each charge DFT relaxed starting structures about the site, and for a full shell that stayed there a learned potential proposed more. The lowest form at the site was taken, which needn't be the lowest in the cell. Where hops were searched, it then settled, step by step, into any lower minimum that it reaches with its electrons kept, either over less than 0.2 eV or, if that minimum is no hop away, by a way no higher than its lowest hop. Values are for the settled form unless they say otherwise. A vacancy lies at that O site of the perfect film which is left over when all O are matched to those by the least movement, so it can move while trapped electrons stay on some of the same metals. An ionised one often settles at another site, and its main level then includes that move. Annealing, which wasn't done, would let an ionised one find lower sites and the glass close up further about it, and so raise its levels. A hop moves an O or H by over 1.5 Å to another site, or changes what an H is bonded to. It keeps any trapped electrons at every minimum and saddle on its way, and in r²SCAN has a barrier back of at least 0.15 eV. Its barrier is r²SCAN's highest saddle over the start, with no zero-point energy or correction for images. Where it has several, those within 0.1 eV of that one were tested too, and some lower ones, as where its prefactor is large. Its rate adds the waiting time over any of them that lengthens the wait by a quarter or more in some method. An untested one may still be the slowest. A rate is along that one way, and counts no time in any minimum but the start. A hop's end may fall further. A single hop may be undone, so these aren't the activation energies of diffusion. Climbing-image nudged elastic bands (NEBs) ran towards the likeliest neighbouring minima. A saddle was sought at each hump, and any that converged was relaxed down both sides, until saddles, or NEBs with no hump, joined the two ends, or a few rounds had run. The lowest hops found are given, with each sort of end in turn. Rates are from harmonic transition-state theory with quantum modes and no thermal expansion, times Skodje and Truhlar's tunnelling factor for a parabolic barrier. A prefactor is one saddle's rate divided by exp(−barrier/kT), so it includes the zero-point energy, which the barrier leaves out. Every method's rate has r²SCAN's prefactor, in which any other mode within 15 cm⁻¹ of zero counts as 15. The modes are the whole cell's, at the lower cutoff. Structures and charges are r²SCAN's. In, Ga and Zn count as bonded to O within 2.65, 2.35 and 2.5 Å, and to H within 2.45, 2.2 and 2.25. A bond to O is broken or made if it passes that by 0.15 Å on both sides. Coordinates are in Å from the O, the vacant site, the H or the middle of two H.", "film's_making": "The film is modelled by 8 cubic, periodic and stoichiometric cells of 180 atoms, with no surface and no hydrogen of their own. A learned potential cooled each from a melt, at 10 K/ps from 1,900 to 700 K, at no pressure. r²SCAN relaxed the cells to zero pressure, though a cube keeps a shear stress of about 1 GPa, and aged them: it put a vacancy (neutral, and +2) or a proton at each O, or a hydride beside each metal atom, relaxed, undid that and relaxed again, and kept any form that was over 0.04 eV lower with no O–O or metal–metal bond. A wider search can still find lower ones. A sputtered or ALD film isn't made so, and its structure may differ.", "known_errors": "At 34 sites r²SCAN's search was repeated with twice the effort and another seed. Of their 50 lowest barriers, 37 stayed within 0.05 eV. The rest moved by a median of 24%, and three several-fold, mostly as the defect began in another form. At the full cutoff and with opposite finite differences, 12 hops' r²SCAN prefactors moved by 0.08 of a decade (root mean square; 20%), but the harmonic approximation itself wasn't tested. Converged again in cells eight times as large, in r²SCAN at the lower cutoff, 61 barriers moved by 0.10 eV (root mean square; 12% of their mean), and most where the defect rearranges the film widely. Nine more had saddles whose filled level lay over r²SCAN's conduction edge or within 0.3 eV of it, and at least four of those ionised. Even with their electrons kept at the defect, the nine fell by 25% on average (17% in HSE06 at those structures), and two by over 75%. At the same structures, 31 r²SCAN barriers differed in VASP by 0.05 eV (root mean square; 6%). Against the RPA at the same structures, 36 barriers of defects with H were on average 12% lower in r²SCAN, and 7 to 8% in HSE06 and DD-PBE0, while HISS's scattered by 12%. For 24 of bare vacancies, the root mean square difference was 5% in HSE06 and DD-PBE0, 10% in r²SCAN and 14% in HISS. ", "lab_check": "We found no measured barrier or rate that is known to be this defect's, so these values are unchecked. Models of films' anneals and transistors' drift that were built on like calculations have missed their tests against measurements.", "cell": {"atoms": "In54 Ga18 O108", "side_Å": 13.26, "film's_density_g/cm³": 6.51}, "site": "cell 4, site 145 (In4), an O that was chosen at random, apart from its cell's others", "charges": [{"charge": "+2", "start": {"vacant_O_site_in_the_perfect_film": {"its_metals_(and_how_many_O_each_has)": "In at 2.11 Å (6 O), In at 2.24 Å (6 O), In at 2.26 Å (6 O), In at 2.32 Å (5 O)", "Bader_charge_e": -1.28, "electron's_potential_energy_over_the_mean_at_O_eV": 0.41}}, "search": "11 relaxations at neighbouring places, 20 NEBs and 21 saddles, after pooling with another search in this cell", "hops": [{"hop": "the vacancy moves", "saddles_on_the_way": 2, "film's_change": {"furthest_move": "O by 2.26 Å", "move_over_0.5_Å": "3 O and 1 Ga", "bonds_broken": "2 In–O and 4 Ga–O", "bonds_made": "4 In–O and 1 Ga–O"}, "saddle": {"its_unstable_mode_moves_most": "O", "moving_O's_metals": "Ga at 1.78 Å (4 O), In at 2.08 Å (6 O), In at 2.15 Å (6 O)", "atoms_within_3.5_Å_of_the_moving_O_xyz": "O 0.00 0.00 0.00; Ga 1.25 0.52 1.16; In -0.88 -1.86 -0.27; In -1.34 0.98 -1.38; O -0.78 -0.85 -2.44; O -2.70 -0.52 -0.86; O -1.81 2.25 0.36; O 0.29 -2.66 1.34; O 1.42 2.36 1.19; O 2.99 0.24 0.42; O 1.39 -0.22 2.80; Ga -2.46 1.42 1.83; In 1.12 -1.10 -3.06; O 2.05 -2.50 -1.19", "imaginary_wavenumber_cm⁻¹": 56}, "end": {"metals_about_the_emptied_site": "InGa2"}, "end_over_the_start_eV": {"r²SCAN": 0.35, "HSE06": 0.45, "DD-PBE0": 0.46, "HISS": 0.5, "HSE06, relaxed": 0.47}, "barrier_eV": {"r²SCAN": 0.5, "HSE06": 0.49, "DD-PBE0": 0.49, "HSE06, relaxed": 0.52}, "barrier's_range_across_methods": {"eV": 0.09, "percent_of_their_mean": 19}, "zero-point_change_eV": 0.01, "rates": {"100 °C": {"prefactor_THz": 1.3, "log10_of_the_rate_per_second": {"r²SCAN": 5.4, "HSE06": 5.4, "DD-PBE0": 5.5, "HISS": 6.4, "HSE06, relaxed": 5.1}, "range_in_decades": 1.3}, "250 °C": {"prefactor_THz": 1.4, "log10_of_the_rate_per_second": {"r²SCAN": 7.3, "HSE06": 7.4, "DD-PBE0": 7.4, "HISS": 8.1, "HSE06, relaxed": 7.2}, "range_in_decades": 0.9}, "400 °C": {"prefactor_THz": 1.5, "log10_of_the_rate_per_second": {"r²SCAN": 8.4, "HSE06": 8.5, "DD-PBE0": 8.5, "HISS": 9.0, "HSE06, relaxed": 8.3}, "range_in_decades": 0.7}}, "notes": ["In HSE06, DD-PBE0, HISS and relaxed HSE06 there is little or no barrier back, so the end wouldn't last."]}, {"hop": "the vacancy moves", "saddles_on_the_way": 2, "film's_change": {"furthest_move": "O by 2.31 Å", "move_over_0.5_Å": "5 O and 1 In", "bonds_broken": "8 In–O and 1 Ga–O", "bonds_made": "6 In–O and 2 Ga–O"}, "saddle": {"its_unstable_mode_moves_most": "O", "moving_O's_metals": "In at 2.03 Å (5 O), In at 2.10 Å (5 O), In at 2.48 Å (6 O)", "atoms_within_3.5_Å_of_the_moving_O_xyz": "O 0.00 0.00 0.00; In 1.78 0.95 -0.16; In -1.78 1.11 0.14; In -1.11 -1.64 -1.49; O -1.51 0.54 2.26; In 0.37 -0.26 2.79; O -2.71 -0.54 -0.76; O 2.74 -1.01 -0.06; O 0.58 -2.23 2.13; O -1.36 2.27 -1.70; O 1.32 2.06 -1.98; O -0.05 -3.15 -0.57; O -0.56 -0.66 -3.28; In 1.83 -2.93 0.37", "imaginary_wavenumber_cm⁻¹": 91}, "end": {"metals_about_the_emptied_site": "In4"}, "end_over_the_start_eV": {"r²SCAN": 0.08, "HSE06": 0.13, "DD-PBE0": 0.13, "HISS": 0.17, "HSE06, relaxed": 0.16}, "barrier_eV": {"r²SCAN": 0.65, "HSE06": 0.74, "DD-PBE0": 0.75, "HISS": 0.86, "HSE06, relaxed": 0.77}, "barrier's_range_across_methods": {"eV": 0.21, "percent_of_their_mean": 28}, "zero-point_change_eV": -0.04, "rates": {"100 °C": {"prefactor_THz": 57.0, "log10_of_the_rate_per_second": {"r²SCAN": 4.9, "HSE06": 3.8, "DD-PBE0": 3.6, "HISS": 2.1, "HSE06, relaxed": 3.3}, "range_in_decades": 2.8}, "250 °C": {"prefactor_THz": 52.0, "log10_of_the_rate_per_second": {"r²SCAN": 7.4, "HSE06": 6.6, "DD-PBE0": 6.5, "HISS": 5.4, "HSE06, relaxed": 6.3}, "range_in_decades": 2.0}, "400 °C": {"prefactor_THz": 50.0, "log10_of_the_rate_per_second": {"r²SCAN": 8.8, "HSE06": 8.2, "DD-PBE0": 8.1, "HISS": 7.2, "HSE06, relaxed": 7.9}, "range_in_decades": 1.6}}}, {"hop": "the vacancy moves", "saddles_on_the_way": 3, "film's_change": {"furthest_move": "O by 3.31 Å", "move_over_0.5_Å": "7 O, 3 In and 1 Ga", "bonds_broken": "8 In–O and 3 Ga–O", "bonds_made": "9 In–O and 2 Ga–O"}, "saddle": {"its_unstable_mode_moves_most": "O", "moving_O's_metals": "In at 2.06 Å (5 O), In at 2.25 Å (6 O)", "atoms_within_3.5_Å_of_the_moving_O_xyz": "O 0.00 0.00 0.00; In 0.87 1.64 -0.88; In -1.16 -0.43 1.87; Ga -1.08 -2.04 -0.83; O -0.76 -2.28 0.94; O -2.67 0.78 1.17; O -0.36 2.99 0.40; In 1.35 -2.43 1.25; O -2.28 -1.01 -1.85; O 2.33 0.63 -2.15; O 2.65 1.92 0.37; O 0.16 -2.59 -2.09; O 0.62 -1.56 3.00; In 0.36 2.42 2.43; In -2.40 2.49 0.05", "imaginary_wavenumber_cm⁻¹": 84}, "end": {"metals_about_the_emptied_site": "In2Ga"}, "end_over_the_start_eV": {"r²SCAN": 0.36, "HSE06": 0.51, "DD-PBE0": 0.51, "HISS": 0.61}, "barrier_eV": {"r²SCAN": 1.53, "HSE06": 1.76, "DD-PBE0": 1.77, "HISS": 2.03, "HSE06, relaxed": 1.77}, "barrier's_range_across_methods": {"eV": 0.5, "percent_of_their_mean": 28}, "zero-point_change_eV": -0.07, "other_saddles_that_slow_it": [{"over_r²SCAN's_highest_eV": {"r²SCAN": -0.01, "HSE06": -0.05, "DD-PBE0": -0.05, "HISS": -0.1}, "imaginary_wavenumber_cm⁻¹": 90, "zero-point_change_eV": -0.07, "prefactor_THz": {"100 °C": 690.0, "250 °C": 590.0, "400 °C": 560.0}}], "rates": {"100 °C": {"prefactor_THz": 510.0, "log10_of_the_rate_per_second": {"r²SCAN": -6.2, "HSE06": -9.1, "DD-PBE0": -9.2, "HISS": -12.7, "HSE06, relaxed": -9.3}, "range_in_decades": 6.6}, "250 °C": {"prefactor_THz": 420.0, "log10_of_the_rate_per_second": {"r²SCAN": -0.3, "HSE06": -2.4, "DD-PBE0": -2.5, "HISS": -5.0, "HSE06, relaxed": -2.5}, "range_in_decades": 4.6}, "400 °C": {"prefactor_THz": 390.0, "log10_of_the_rate_per_second": {"r²SCAN": 2.9, "HSE06": 1.3, "DD-PBE0": 1.3, "HISS": -0.7, "HSE06, relaxed": 1.2}, "range_in_decades": 3.6}}, "notes": ["At the end, relaxing in HSE06 led to another structure, with a move of 0.8 Å, so that has no value.", "Its rates count the other saddle given too, while the barrier and the prefactor beside them are those of r²SCAN's highest alone. A height over it is from single points at both saddles, as the search left them, with spin tested only at a narrow gap. Relaxed HSE06 takes HSE06's."]}]}], "note_on_the_runs": "A run of rough relaxations has up to four, with the time of all and the steps of the longest.", "run_times": ["rough r²SCAN relaxations of a search, in our DFT code, 3 runs (179 atoms): 362 to 589 s each on 8 vCPUs (AMD EPYC).", "rough r²SCAN bands, with their saddles and descents, in our DFT code, 20 runs (179 atoms): 136 to 1,382 s each on 8 vCPUs (AMD EPYC, AMD EPYC 9755).", "a rough r²SCAN saddle and its descents, in our DFT code, 2 runs (179 atoms): 257 to 464 s each on 4 vCPUs (AMD EPYC, Intel Xeon).", "r²SCAN saddle search and single point, in our DFT code, 3 runs (179 atoms): 349 to 442 s each on 8 vCPUs (AMD EPYC, AMD EPYC 9755).", "single points in HSE06, DD-PBE0, HISS, with the search for lower states, in our DFT code, 2 runs (179 atoms): 40 to 47 s each on one H100.", "HSE06 saddle search and single point, in our DFT code (179 atoms): 41 s on one H100.", "r²SCAN relaxation and single point, in our DFT code, 3 runs (179 atoms): 299 to 326 s each on 8 vCPUs (AMD EPYC, Intel Xeon).", "HSE06 relaxation and single point, in our DFT code (179 atoms): 53 s on one H100.", "the whole cell's rough r²SCAN force constants, by finite differences, in our DFT code, 3 runs (179 atoms): 206 to 236 s each on one H100.", "single points in HSE06, DD-PBE0, HISS, with the search for lower states, in our DFT code, 4 runs (179 atoms): 38 to 39 s each on one H200.", "HSE06 saddle search and single point, in our DFT code, 2 runs (179 atoms): 29 s each on one H200.", "HSE06 relaxation and single point, in our DFT code, 2 runs (179 atoms): 22 s each on one H200.", "the whole cell's rough r²SCAN force constants, by finite differences, in our DFT code, 2 runs (179 atoms): 180 to 188 s each on one H200.", "single points in r²SCAN, HSE06, DD-PBE0, HISS, with the search for lower states, in our DFT code, 2 runs (179 atoms): 47 to 48 s each on one H100."]}